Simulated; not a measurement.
{"material": "P4₂/mnm CrO₂(110) on P6₃mc InN(11-20)", "family": "metals on semiconductors and insulators", "design": {"substrate": "InN", "film": "CrO2", "fit": 1}, "method": "One abrupt interface between two stoichiometric slabs in vacuum, at 0 K, with the film strained to the substrate. Indices are on the axes of each space group's standard setting. Each crystal was relaxed beforehand in r²SCAN+rVV10 in VASP. The learned potential PET-MAD ranked its faces and endings, and with D3 chose the arrangement, and but for magnetic metals and some other magnets set the film's thinning and inner displacements and each slab's far face, which DFT holds as they are. r²SCAN+rVV10 in our DFT code (PAW, 480 eV, dipole correction) relaxed up to 6 Å on each side of the interface, and the same atoms of each slab alone, for up to three pairs of endings. The values are those of the pair with the highest work of separation less the cost of its two cuts, which is the potential's less what the bare slabs gain in DFT. Band edges are those of the unstrained bulk crystals in HSE06, plus any spin–orbit shift from r²SCAN in VASP, lined up by the atoms' potentials in each slab's middle, and followed to the interface along any field there.", "check_against_measurements": {"summary": "The barriers were compared with published measurements on 249 pairs, whatever face was measured and with a pair's two barriers related by its measured gap, and were 0.45 eV off for electrons and 0.53 for holes (root mean square), with the largest misses on wide gaps. Their differences between two substrates under one metal beat predicting none, though for electrons only narrowly without the gaps of over 5 eV, but those between two metals on one substrate didn't: they were 0.44 eV off against 0.38, though 70% of those measured at 0.2 eV or more had the right sign. The works were compared with those of 62 pairs, mostly from liquid drops on ceramics or glass and then raised by 28% (the median by which the solid metals' calculated surface energies exceed their liquids' measured surface tensions), and were 0.76 J/m² too high on average, most of all on nitrides, SiC and diamond, and their differences were worse than predicting none (1.04 against 0.54 J/m²). The dipole is unchecked. Where two metals' barriers were calculated to differ by 0.65 eV or more, the measured difference was typically a third of that, so a ranking of metals is the calculation's, and may not hold in real contacts. The 25 electron barriers that were calculated at 0.6 eV or less, with 1.5 eV or more for holes, were 0.5 eV too low on average. About a fifth of the library was added after this comparison: most of its magnets, ordered alloys and semimetals, every crystal of over 24 atoms, and those with Pr, Nd or a noble gas. Eleven electron barriers with those metals, seven of them Cr's, were then 0.77 eV off, or 0.43 without Cr on BN, which was 2.2 eV too low. Three more were stopped unfinished.", "properties": {"electron barrier": {"bar": "missed, with an error in a change of substrate of 0.63 eV, against a bar of 0.40 and 1.31 for predicting no change", "least_change_taken_as_resolved": "0.65 eV"}, "hole barrier": {"bar": "missed, with an error in a change of substrate of 0.80 eV, against a bar of 0.40 and 1.71 for predicting no change", "least_change_taken_as_resolved": "0.8 eV"}}, "failed": {"a barrier's change between two metals on one substrate": "an error of 0.44 eV, against a bar of 0.40 and 0.38 for predicting no change", "work of separation": "an error in a change of 1.04 J/m², against a bar of 0.45 and 0.54 for predicting no change"}}, "known_limit": "Against measurements of liquid metals on crystals with a gap, this method's works of separation did worse than predicting no change. They are those of ideal, clean faces, and can be many times the measured ones, above all on diamond, SiC and nitrides.", "warnings": ["r²SCAN often makes a magnetic metal's moments too large, as it may CrO₂'s.", "Nothing tests how far the two crystals would react in time, or whether this interface could be grown. Other faces, endings or oxygen contents can give very different values."], "caution": "Some of these results are doubtful; see the notes after them.", "substrate": {"formula": "InN", "space_group": "P6_3mc", "lattice_lengths_A": [3.54, 3.54, 5.723], "face": "(11-20)", "cells_in_the_ending": 1, "outer_planes_before_relaxing": "In₂N₂, In₂N₂ at 1.8 Å", "on_the_relaxed_bare_face": "each element's outermost atom lies at a depth of 0.0 Å for N and 0.2 Å for In", "hse06_gap_eV": 0.68, "r2scan_rvv10_gap_without_spin_orbit_coupling_eV": 0.04, "spin_orbit_coupling_included": true, "bare_ionisation_energy_eV": 5.95, "bare_electron_affinity_eV": 5.27}, "film": {"formula": "CrO2", "space_group": "P4_2/mnm", "lattice_lengths_A": [4.406, 4.406, 2.914], "face": "(110)", "cells_in_the_ending": 1, "outer_planes_before_relaxing": "O, Cr₂O₂ at 1.2 Å, O at 2.5 Å", "on_the_relaxed_bare_face": "each element's outermost atom lies at a depth of 0.0 Å for O and 1.1 Å for Cr", "note": "The lattice lengths are the unstrained crystal's, and the bare levels the strained film's.", "bare_work_function_eV": 6.08}, "fit": "2 cells of CrO₂(110) on 1 of InN(11-20), with [001] along [0001], in 35.1 Å² and 100 atoms; the film is strained by −1.6% and −1.8% in the plane and +1.9% along its normal", "values": {"electron_barrier_eV": -0.12, "hole_barrier_eV": 0.8, "work_of_separation_J_per_m2": 1.56, "shortest_distance_across_A": 2.2, "interface_dipole_eV": 0.93}, "standard_errors": {"electron_barrier_eV": 0.2, "hole_barrier_eV": 0.2, "interface_dipole_eV": 0.2}, "definitions": {"electron_barrier_eV": "The substrate's conduction edge less the Fermi level.", "hole_barrier_eV": "The Fermi level less the substrate's valence edge.", "work_of_separation_J_per_m2": "The energy to part the interface into two relaxed slabs, with the film still strained.", "shortest_distance_across_A": "The shortest distance between an atom of the substrate and one of the film.", "interface_dipole_eV": "How far joining raises the film's levels against the substrate's, from where a common vacuum level puts them.", "standard_errors": "Rough allowances for tied endings, a field in a slab, charge in r²SCAN's bands or a semimetal's gap on the k-mesh. They aren't statistical, and leave out the method's own error."}, "search": ["the learned potential PET-MAD, with D3's dispersion, relaxed 32 placings, and has a work of separation of 1.50 J/m² for this one", "InN ends, before relaxing and in one cell of its face, in In₂N₂, In₂N₂ at 1.8 Å", "CrO₂ ends, before relaxing and in one cell of its face, in O, Cr₂O₂ at 1.2 Å, O at 2.5 Å", "the potential has no spin, and was given V in place of Cr", "in the search, magnetic CrO₂ kept its bulk's structure throughout"], "other_endings": [], "bonding": "shortest distance across 2.20 Å (O–In, the film's atom first); contacts within 1.17 times their covalent radii and 0.7 Å of both atoms' shortest: O–In 11.4 per nm² at 2.20–2.30 Å", "magnetism": ["bulk CrO₂ is ferromagnetic, with 2.3 µB on Cr and 2.0 µB for each formula unit, which came lowest from 7 collinear starts in VASP's r²SCAN before it was relaxed, by 91 meV for each magnetic atom; longer and non-collinear orders weren't tried, and the real crystal's may differ", "in our DFT code's spheres, which differ from VASP's, its magnetic atoms nearest the interface have 1.9 µB on Cr, against 1.5 to 1.8 µB on Cr at the bare face; inside the slab they have 1.8 µB on Cr", "with spins started as in the bulk, the joined cell has 32.0 µB, and its parts 32.0"], "moments_of_the_structures_atoms_bohr_magnetons": [-0.0, -0.0, -0.0, -0.0, -0.0, -0.0, -0.0, -0.0, -0.0, -0.0, -0.0, -0.0, -0.0, -0.0, -0.0, -0.0, -0.0, -0.0, -0.0, -0.0, -0.0, -0.0, -0.0, -0.0, -0.0, -0.0, -0.0, -0.0, -0.0, -0.0, -0.0, -0.0, -0.0, -0.0, -0.0, -0.0, -0.0, -0.0, -0.0, -0.0, 0.0, 0.0, -0.02, -0.02, -0.0, -0.0, -0.04, -0.04, 0.0, 0.0, -0.7, -0.7, -0.32, 2.08, 1.66, -0.08, -0.08, -0.1, -0.1, 1.85, 1.79, -0.09, -0.09, -0.1, -0.08, 1.87, 1.82, -0.08, -0.08, -0.08, -0.13, 1.92, 1.92, 0.01, -0.08, -0.05, -0.32, 2.08, 1.66, -0.08, -0.08, -0.1, -0.1, 1.85, 1.79, -0.09, -0.09, -0.1, -0.08, 1.87, 1.82, -0.08, -0.08, -0.08, -0.13, 1.93, 1.92, -0.08, 0.01, -0.05], "structure": {"cell_A": [[5.723, 0.0, 0.0], [0.0, 6.132, 0.0], [0.0, 0.0, 48.0]], "symbols": "In In N N In In N N In In N N In In N N In In N N In In N N In In N N In In N N In In N N In In N N In In N N In In N N In In N N O Cr Cr O O O O Cr Cr O O O O Cr Cr O O O O Cr Cr O O O O Cr Cr O O O O Cr Cr O O O O Cr Cr O O O O Cr Cr O O O", "substrate_atoms": 52, "positions_from_the_learned_potential_A": [[5.6, 3.88, 7.12], [2.74, 2.25, 7.12], [3.57, 4.13, 6.87], [0.71, 2.0, 6.87], [0.01, 0.99, 8.62], [2.87, 5.14, 8.62], [3.57, 1.03, 8.66], [0.71, 5.1, 8.67], [0.0, 4.08, 10.46], [2.87, 2.05, 10.46], [3.56, 4.1, 10.42], [0.7, 2.03, 10.42], [0.01, 1.02, 12.2], [2.87, 5.11, 12.2], [3.57, 1.02, 12.2], [0.7, 5.11, 12.2], [0.01, 4.09, 13.97], [2.87, 2.04, 13.97], [3.57, 4.09, 13.97], [0.7, 2.04, 13.97], [0.01, 1.02, 15.74], [2.87, 5.11, 15.74], [3.57, 1.02, 15.74], [0.7, 5.11, 15.74], [0.01, 4.09, 17.51], [2.87, 2.04, 17.51], [3.57, 4.09, 17.51], [0.7, 2.04, 17.51], [0.01, 1.02, 19.28], [2.87, 5.11, 19.28], [3.57, 1.02, 19.28], [0.7, 5.11, 19.28], [0.01, 4.09, 21.05], [2.87, 2.04, 21.05], [3.57, 4.09, 21.05], [0.7, 2.04, 21.05], [0.01, 1.02, 22.82], [2.87, 5.11, 22.82], [3.57, 1.02, 22.82], [0.7, 5.11, 22.82], [5.7, 4.13, 24.55], [2.83, 2.0, 24.55], [3.53, 4.04, 24.62], [0.67, 2.09, 24.62], [5.68, 1.2, 26.46], [2.82, 4.93, 26.46], [3.56, 0.83, 26.23], [0.7, 5.31, 26.23], [5.59, 4.33, 27.85], [2.73, 1.8, 27.86], [3.59, 3.68, 28.17], [0.73, 2.44, 28.16], [3.5, 3.07, 41.13], [3.5, 0.0, 39.88], [4.94, 3.07, 39.88], [4.94, 1.21, 39.88], [4.94, 4.92, 39.88], [3.5, 3.07, 38.63], [3.5, 0.0, 37.96], [3.5, 3.07, 36.71], [4.94, 0.0, 36.71], [4.94, 4.28, 36.71], [4.94, 1.86, 36.71], [3.5, 0.0, 35.45], [3.5, 3.07, 34.78], [3.5, 0.0, 33.53], [4.94, 3.07, 33.53], [4.94, 1.21, 33.53], [4.94, 4.92, 33.53], [3.5, 3.07, 32.28], [3.5, 0.0, 31.61], [3.5, 3.07, 30.36], [4.94, 0.0, 30.36], [4.94, 4.28, 30.36], [4.94, 1.86, 30.36], [3.5, 0.0, 29.11], [0.64, 3.07, 41.13], [0.64, 0.0, 39.88], [2.07, 3.07, 39.88], [2.07, 1.21, 39.88], [2.07, 4.92, 39.88], [0.64, 3.07, 38.63], [0.64, 0.0, 37.96], [0.64, 3.07, 36.71], [2.07, 0.0, 36.71], [2.07, 4.28, 36.71], [2.07, 1.86, 36.71], [0.64, 0.0, 35.45], [0.64, 3.07, 34.78], [0.64, 0.0, 33.53], [2.07, 3.07, 33.53], [2.07, 1.21, 33.53], [2.07, 4.92, 33.53], [0.64, 3.07, 32.28], [0.64, 0.0, 31.61], [0.64, 3.07, 30.36], [2.07, 0.0, 30.36], [2.07, 4.28, 30.36], [2.07, 1.86, 30.36], [0.64, 0.0, 29.11]], "relaxed_positions_A": [[5.6, 3.88, 7.12], [2.74, 2.25, 7.12], [3.57, 4.13, 6.87], [0.71, 2.0, 6.87], [0.01, 0.99, 8.62], [2.87, 5.14, 8.62], [3.57, 1.03, 8.66], [0.71, 5.1, 8.67], [0.0, 4.08, 10.46], [2.87, 2.05, 10.46], [3.56, 4.1, 10.42], [0.7, 2.03, 10.42], [0.01, 1.02, 12.2], [2.87, 5.11, 12.2], [3.57, 1.02, 12.2], [0.7, 5.11, 12.2], [0.01, 4.09, 13.97], [2.87, 2.04, 13.97], [3.57, 4.09, 13.97], [0.7, 2.04, 13.97], [0.01, 1.02, 15.74], [2.87, 5.11, 15.74], [3.57, 1.02, 15.74], [0.7, 5.11, 15.74], [0.01, 4.09, 17.51], [2.87, 2.04, 17.51], [3.57, 4.09, 17.51], [0.7, 2.04, 17.51], [0.01, 1.02, 19.28], [2.87, 5.11, 19.28], [3.57, 1.02, 19.28], [0.7, 5.11, 19.28], [0.01, 4.09, 21.05], [2.87, 2.04, 21.05], [3.57, 4.09, 21.05], [0.7, 2.04, 21.05], [0.01, 1.02, 22.82], [2.87, 5.11, 22.82], [3.57, 1.02, 22.82], [0.7, 5.11, 22.82], [5.73, 4.12, 24.59], [2.87, 2.01, 24.59], [3.56, 4.05, 24.57], [0.7, 2.08, 24.58], [5.73, 1.13, 26.38], [2.87, 5.0, 26.38], [3.59, 0.91, 26.3], [0.73, 5.22, 26.3], [5.72, 4.43, 28.15], [2.86, 1.7, 28.15], [3.71, 3.71, 27.93], [0.85, 2.42, 27.93], [3.84, 3.06, 41.3], [3.84, -0.0, 40.05], [5.27, 3.06, 40.05], [5.27, 1.21, 40.05], [5.27, 4.92, 40.05], [3.84, 3.06, 38.79], [3.84, -0.0, 38.13], [3.84, 3.06, 36.87], [5.27, -0.0, 36.87], [5.27, 4.27, 36.87], [5.27, 1.85, 36.87], [3.84, -0.0, 35.62], [3.84, 3.06, 34.95], [3.84, -0.01, 33.71], [5.27, 3.07, 33.75], [5.27, 1.22, 33.71], [5.28, 4.92, 33.72], [3.84, 3.07, 32.48], [3.84, -0.02, 31.8], [3.86, 3.1, 30.7], [5.26, 0.07, 30.57], [5.3, 4.28, 30.4], [5.26, 1.9, 30.48], [3.83, 0.05, 29.24], [0.98, 3.06, 41.3], [0.98, -0.0, 40.05], [2.41, 3.06, 40.05], [2.41, 1.21, 40.05], [2.41, 4.92, 40.05], [0.98, 3.06, 38.79], [0.98, -0.0, 38.13], [0.98, 3.06, 36.87], [2.41, -0.0, 36.87], [2.41, 4.27, 36.87], [2.41, 1.85, 36.87], [0.98, -0.0, 35.62], [0.98, 3.06, 34.95], [0.98, 0.0, 33.71], [2.41, 3.06, 33.75], [2.42, 1.21, 33.72], [2.41, 4.91, 33.71], [0.98, 3.06, 32.48], [0.98, 0.02, 31.8], [0.99, 3.03, 30.7], [2.4, -0.07, 30.57], [2.39, 4.23, 30.48], [2.44, 1.85, 30.4], [0.96, -0.05, 29.24]], "largest_force_eV_per_A": 0.073}, "notes_on_the_results": {"warnings": ["r²SCAN all but closes InN's gap, so its edges are less sure.", "The Fermi level has reached r²SCAN's own conduction band, whose carriers hold it back, so the barriers are less sure. The edges are read just behind the relaxed atoms.", "A negative barrier's size isn't reliable, since the edges were corrected after the charge had settled, and the k-mesh misses the band's extremum. It means that there is little or no barrier, and that the other is about the gap."]}, "run_times": ["structure search with the learned potential PET-MAD and D3 (100 atoms): 131 s on 16 vCPUs (Intel Xeon).", "r²SCAN+rVV10 potentials and edges of a bulk crystal in our DFT code (4 atoms): 4 s on 16 vCPUs (AMD EPYC).", "HSE06 band edges of a bulk crystal in our DFT code (4 atoms): 6 s on 16 vCPUs (AMD EPYC).", "r²SCAN+rVV10 relaxation of a slab in our DFT code, 4 runs (48 to 100 atoms): 80 to 3,831 s each on 16 vCPUs (Intel Xeon).", "r²SCAN+rVV10 single point of a slab in our DFT code (100 atoms): 283 s on 60 vCPUs (AMD EPYC).", "r²SCAN+rVV10 single point of a slab in our DFT code, 2 runs (48 to 52 atoms): 124 to 192 s each on 16 vCPUs (Intel Xeon)."]}